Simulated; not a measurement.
{"material": "P4/mmm FeNi(001) on I222 Ag₂BaSnS₄(001)", "family": "metals on semiconductors and insulators", "design": {"substrate": "Ag2BaSnS4", "film": "FeNi", "fit": 1}, "method": "One abrupt interface between two stoichiometric slabs in vacuum, at 0 K, with the film strained to the substrate. Indices are on the axes of each space group's standard setting. Each crystal was relaxed beforehand in r²SCAN+rVV10 in VASP. The learned potential PET-MAD ranked its faces and endings, and with D3 chose the arrangement, and but for magnetic metals and some other magnets set the film's thinning and inner displacements and each slab's far face, which DFT holds as they are. r²SCAN+rVV10 in our DFT code (PAW, 480 eV, dipole correction) relaxed up to 6 Å on each side of the interface, and the same atoms of each slab alone, for up to three pairs of endings. The values are those of the pair with the highest work of separation less the cost of its two cuts, which is the potential's less what the bare slabs gain in DFT. Band edges are those of the unstrained bulk crystals in HSE06, plus any spin–orbit shift from r²SCAN in VASP, lined up by the atoms' potentials in each slab's middle, and followed to the interface along any field there.", "check_against_measurements": {"summary": "The barriers were compared with published measurements on 249 pairs, whatever face was measured and with a pair's two barriers related by its measured gap, and were 0.45 eV off for electrons and 0.53 for holes (root mean square), with the largest misses on wide gaps. Their differences between two substrates under one metal beat predicting none, though for electrons only narrowly without the gaps of over 5 eV, but those between two metals on one substrate didn't: they were 0.44 eV off against 0.38, though 70% of those measured at 0.2 eV or more had the right sign. The works were compared with those of 62 pairs, mostly from liquid drops on ceramics or glass and then raised by 28% (the median by which the solid metals' calculated surface energies exceed their liquids' measured surface tensions), and were 0.76 J/m² too high on average, most of all on nitrides, SiC and diamond, and their differences were worse than predicting none (1.04 against 0.54 J/m²). The dipole is unchecked. Where two metals' barriers were calculated to differ by 0.65 eV or more, the measured difference was typically a third of that, so a ranking of metals is the calculation's, and may not hold in real contacts. The 25 electron barriers that were calculated at 0.6 eV or less, with 1.5 eV or more for holes, were 0.5 eV too low on average. About a fifth of the library was added after this comparison: most of its magnets, ordered alloys and semimetals, every crystal of over 24 atoms, and those with Pr, Nd or a noble gas. Eleven electron barriers with those metals, seven of them Cr's, were then 0.77 eV off, or 0.43 without Cr on BN, which was 2.2 eV too low. Three more were stopped unfinished.", "properties": {"electron barrier": {"bar": "missed, with an error in a change of substrate of 0.63 eV, against a bar of 0.40 and 1.31 for predicting no change", "least_change_taken_as_resolved": "0.65 eV"}, "hole barrier": {"bar": "missed, with an error in a change of substrate of 0.80 eV, against a bar of 0.40 and 1.71 for predicting no change", "least_change_taken_as_resolved": "0.8 eV"}}, "failed": {"a barrier's change between two metals on one substrate": "an error of 0.44 eV, against a bar of 0.40 and 0.38 for predicting no change", "work of separation": "an error in a change of 1.04 J/m², against a bar of 0.45 and 0.54 for predicting no change"}}, "known_limit": "Against measurements of liquid metals on crystals with a gap, this method's works of separation did worse than predicting no change. They are those of ideal, clean faces, and can be many times the measured ones, above all on diamond, SiC and nitrides.", "warnings": ["r²SCAN often makes a magnetic metal's moments too large, as it may FeNi's.", "Nothing tests how far the two crystals would react in time, or whether this interface could be grown. Other faces, endings or oxygen contents can give very different values."], "caution": "Some of these results are doubtful; see the notes after them.", "substrate": {"formula": "Ag2BaSnS4", "space_group": "I222", "lattice_lengths_A": [6.845, 7.15, 8.089], "face": "(001)", "cells_in_the_ending": 1, "outer_planes_before_relaxing": "AgS₂, BaSn at 1.5 Å, AgS₂ at 3.0 Å", "on_the_relaxed_bare_face": "each element's outermost atom lies at a depth of 0.0 Å for S, 0.1 Å for Ag, 1.2 Å for Sn and 1.5 Å for Ba", "hse06_gap_eV": 1.32, "r2scan_rvv10_gap_without_spin_orbit_coupling_eV": 0.72, "spin_orbit_coupling_included": true, "bare_ionisation_energy_eV": 5.13, "bare_electron_affinity_eV": 3.81}, "film": {"formula": "FeNi", "space_group": "P4/mmm", "lattice_lengths_A": [2.498, 2.498, 3.536], "face": "(001)", "cells_in_the_ending": 1, "outer_planes_before_relaxing": "Ni, Fe at 1.8 Å", "on_the_relaxed_bare_face": "each element's outermost atom lies at a depth of 0.0 Å for Ni and 1.7 Å for Fe", "note": "The lattice lengths are the unstrained crystal's, and the bare levels the strained film's.", "bare_work_function_eV": 4.53}, "fit": "8 cells of FeNi(001) on 1 of Ag₂BaSnS₄(001), with [1-10] along [100], in 48.9 Å² and 112 atoms; the film is strained by +1.2% and −3.1% in the plane and +1.1% along its normal", "values": {"electron_barrier_eV": 1.01, "hole_barrier_eV": 0.31, "work_of_separation_J_per_m2": 2.15, "shortest_distance_across_A": 2.14, "interface_dipole_eV": -0.29}, "standard_errors": {"electron_barrier_eV": 0.2, "hole_barrier_eV": 0.2, "interface_dipole_eV": 0.2}, "definitions": {"electron_barrier_eV": "The substrate's conduction edge less the Fermi level.", "hole_barrier_eV": "The Fermi level less the substrate's valence edge.", "work_of_separation_J_per_m2": "The energy to part the interface into two relaxed slabs, with the film still strained.", "shortest_distance_across_A": "The shortest distance between an atom of the substrate and one of the film.", "interface_dipole_eV": "How far joining raises the film's levels against the substrate's, from where a common vacuum level puts them.", "standard_errors": "Rough allowances for tied endings, a field in a slab, charge in r²SCAN's bands or a semimetal's gap on the k-mesh. They aren't statistical, and leave out the method's own error."}, "search": ["the learned potential PET-MAD, with D3's dispersion, relaxed 32 placings of 2 pairs of endings, and has a work of separation of 2.14 J/m² for this one", "Ag₂BaSnS₄ ends, before relaxing and in one cell of its face, in AgS₂, BaSn at 1.5 Å, AgS₂ at 3.0 Å", "FeNi ends, before relaxing and in one cell of its face, in Ni, Fe at 1.8 Å", "the potential has no spin, and was given Cr in place of Fe", "in the search, magnetic FeNi kept its bulk's structure throughout"], "other_endings": ["in the same DFT with FeNi ending in Fe, Ni at 1.8 Å, which ranks 0.16 J/m² behind: electron barrier 0.96 eV, hole barrier 0.36 eV, dipole +0.06 eV and work of separation 2.02 J/m², with a bare work function of 4.84 eV for FeNi and Fe–S nearest across (its joined cell's furthest atom, of S, moved 2.46 Å; less sure, for charge in r²SCAN's own bands, a rearranged joined cell and the start of a reaction or of mixing)"], "bonding": "shortest distance across 2.14 Å (Ni–S, the film's atom first); contacts within 1.17 times their covalent radii and 0.7 Å of both atoms' shortest: Ni–S 16.3 per nm² at 2.14–2.25 Å, Ni–Sn 8.2 per nm² at 2.64–2.85 Å, Ni–Ag 8.2 per nm² at 2.74–2.82 Å", "magnetism": ["bulk FeNi is ferromagnetic, with 2.9 µB on Fe and 0.7 µB on Ni and 3.5 µB for each formula unit, which came lowest from 10 collinear starts in VASP's r²SCAN before it was relaxed, by 135 meV for each magnetic atom; longer and non-collinear orders weren't tried, and the real crystal's may differ", "in our DFT code's spheres, which differ from VASP's, its magnetic atoms nearest the interface have 0.5 to 0.6 µB on Ni, against 0.8 µB on Ni at the bare face; inside the slab they have 0.7 µB on Ni and 2.9 µB on Fe", "with spins started as in the bulk, the joined cell has 110.8 µB, and its parts 113.1"], "moments_of_the_structures_atoms_bohr_magnetons": [0.0, 0.0, 0.0, -0.0, 0.0, 0.0, 0.0, -0.0, 0.0, 0.0, 0.0, -0.0, -0.0, -0.0, 0.0, -0.0, 0.0, 0.0, 0.0, -0.0, -0.0, 0.0, -0.0, 0.0, -0.0, -0.0, -0.0, -0.0, -0.0, -0.0, -0.0, -0.0, -0.0, -0.0, -0.0, -0.0, -0.0, -0.0, -0.0, -0.0, -0.0, -0.0, -0.0, -0.01, -0.03, 0.02, 0.02, -0.02, 3.05, 0.76, 2.92, 0.73, 2.91, 0.77, 2.84, 0.59, 3.05, 0.76, 2.92, 0.73, 2.92, 0.76, 2.93, 0.53, 3.05, 0.76, 2.91, 0.73, 2.9, 0.78, 2.97, 0.55, 3.05, 0.76, 2.92, 0.73, 2.92, 0.77, 2.93, 0.57, 3.05, 0.76, 2.91, 0.74, 2.91, 0.77, 2.98, 0.55, 3.05, 0.76, 2.92, 0.73, 2.91, 0.77, 2.85, 0.5, 3.05, 0.76, 2.91, 0.73, 2.9, 0.78, 2.98, 0.48, 3.05, 0.76, 2.91, 0.74, 2.9, 0.78, 2.97, 0.46], "structure": {"cell_A": [[6.845, 0.0, 0.0], [0.0, 7.15, 0.0], [0.0, 0.0, 50.4]], "symbols": "Ag S S Ba Sn S S Ag Ag S S Ba Sn S S Ag Ag S S Ba Sn S S Ag Ag S S Ba Sn S S Ag Ag S S Ba Sn S S Ag Ag S S Ba Sn S S Ag Fe Ni Fe Ni Fe Ni Fe Ni Fe Ni Fe Ni Fe Ni Fe Ni Fe Ni Fe Ni Fe Ni Fe Ni Fe Ni Fe Ni Fe Ni Fe Ni Fe Ni Fe Ni Fe Ni Fe Ni Fe Ni Fe Ni Fe Ni Fe Ni Fe Ni Fe Ni Fe Ni Fe Ni Fe Ni Fe Ni Fe Ni Fe Ni", "substrate_atoms": 48, "positions_from_the_learned_potential_A": [[6.84, 0.02, 6.97], [4.92, 1.41, 6.9], [1.91, 5.76, 6.9], [0.0, 3.58, 8.41], [3.42, 0.01, 8.14], [4.76, 5.75, 9.6], [2.08, 1.41, 9.61], [6.84, 0.01, 9.92], [3.42, 3.58, 10.73], [1.38, 4.99, 10.96], [5.46, 2.16, 10.96], [3.42, 0.0, 12.32], [0.0, 3.58, 12.32], [1.39, 2.18, 13.7], [5.45, 4.97, 13.7], [3.42, 3.58, 13.84], [0.0, 0.0, 14.84], [4.81, 1.39, 14.98], [2.03, 5.76, 14.98], [0.0, 3.58, 16.36], [3.42, 0.0, 16.36], [4.81, 5.76, 17.74], [2.03, 1.39, 17.74], [0.0, 0.0, 17.88], [3.42, 3.58, 18.88], [1.39, 4.97, 19.03], [5.45, 2.18, 19.03], [3.42, 0.0, 20.41], [0.0, 3.58, 20.41], [1.39, 2.18, 21.78], [5.45, 4.97, 21.78], [3.42, 3.58, 21.93], [0.0, 0.0, 22.93], [4.81, 1.39, 23.07], [2.03, 5.76, 23.07], [0.0, 3.58, 24.45], [3.42, 0.0, 24.45], [4.88, 5.67, 25.64], [2.08, 1.38, 25.92], [6.81, 0.06, 26.35], [3.34, 3.52, 26.8], [1.25, 4.97, 27.13], [5.54, 2.33, 27.19], [3.78, 6.78, 28.18], [6.65, 3.87, 28.91], [6.74, 0.09, 29.61], [3.38, 3.78, 29.65], [1.69, 1.87, 28.84], [3.35, 0.16, 43.5], [3.35, 1.94, 41.72], [3.35, 0.16, 39.93], [3.35, 1.94, 38.14], [3.35, 0.16, 36.36], [3.35, 1.94, 34.57], [3.35, 0.16, 32.79], [3.35, 1.94, 31.0], [6.77, 0.16, 43.5], [6.77, 1.94, 41.72], [6.77, 0.16, 39.93], [6.77, 1.94, 38.14], [6.77, 0.16, 36.36], [6.77, 1.94, 34.57], [6.77, 0.16, 32.79], [6.77, 1.94, 31.0], [1.64, 5.52, 43.5], [1.64, 0.16, 41.72], [1.64, 5.52, 39.93], [1.64, 0.16, 38.14], [1.64, 5.52, 36.36], [1.64, 0.16, 34.57], [1.64, 5.52, 32.79], [1.64, 0.16, 31.0], [3.35, 3.73, 43.5], [3.35, 5.52, 41.72], [3.35, 3.73, 39.93], [3.35, 5.52, 38.14], [3.35, 3.73, 36.36], [3.35, 5.52, 34.57], [3.35, 3.73, 32.79], [3.35, 5.52, 31.0], [5.06, 5.52, 43.5], [5.06, 0.16, 41.72], [5.06, 5.52, 39.93], [5.06, 0.16, 38.14], [5.06, 5.52, 36.36], [5.06, 0.16, 34.57], [5.06, 5.52, 32.79], [5.06, 0.16, 31.0], [6.77, 3.73, 43.5], [6.77, 5.52, 41.72], [6.77, 3.73, 39.93], [6.77, 5.52, 38.14], [6.77, 3.73, 36.36], [6.77, 5.52, 34.57], [6.77, 3.73, 32.79], [6.77, 5.52, 31.0], [1.64, 1.94, 43.5], [1.64, 3.73, 41.72], [1.64, 1.94, 39.93], [1.64, 3.73, 38.14], [1.64, 1.94, 36.36], [1.64, 3.73, 34.57], [1.64, 1.94, 32.79], [1.64, 3.73, 31.0], [5.06, 1.94, 43.5], [5.06, 3.73, 41.72], [5.06, 1.94, 39.93], [5.06, 3.73, 38.14], [5.06, 1.94, 36.36], [5.06, 3.73, 34.57], [5.06, 1.94, 32.79], [5.06, 3.73, 31.0]], "relaxed_positions_A": [[6.84, 0.02, 6.97], [4.92, 1.41, 6.9], [1.91, 5.76, 6.9], [0.0, 3.58, 8.41], [3.42, 0.01, 8.14], [4.76, 5.75, 9.6], [2.08, 1.41, 9.61], [6.84, 0.01, 9.92], [3.42, 3.58, 10.73], [1.38, 4.99, 10.96], [5.46, 2.16, 10.96], [3.42, 0.0, 12.32], [0.0, 3.58, 12.32], [1.39, 2.18, 13.7], [5.45, 4.97, 13.7], [3.42, 3.58, 13.84], [0.0, 0.0, 14.84], [4.81, 1.39, 14.98], [2.03, 5.76, 14.98], [0.0, 3.58, 16.36], [3.42, 0.0, 16.36], [4.81, 5.76, 17.74], [2.03, 1.39, 17.74], [0.0, 0.0, 17.88], [3.42, 3.58, 18.88], [1.39, 4.97, 19.03], [5.45, 2.18, 19.03], [3.42, 0.0, 20.41], [0.0, 3.58, 20.41], [1.39, 2.18, 21.78], [5.45, 4.97, 21.78], [3.42, 3.58, 21.93], [0.0, 0.0, 22.93], [4.81, 1.39, 23.07], [2.03, 5.76, 23.07], [0.0, 3.58, 24.45], [3.42, 0.0, 24.45], [4.88, 5.67, 25.63], [2.08, 1.36, 25.95], [6.8, 0.06, 26.3], [3.34, 3.52, 26.84], [1.28, 4.97, 27.11], [5.53, 2.32, 27.16], [3.81, 6.76, 28.21], [6.65, 3.87, 28.86], [6.72, 0.11, 29.67], [3.38, 3.81, 29.73], [1.69, 1.88, 28.82], [3.35, 0.16, 43.5], [3.35, 1.95, 41.72], [3.35, 0.16, 39.93], [3.35, 1.95, 38.14], [3.35, 0.16, 36.36], [3.34, 1.95, 34.57], [3.33, 0.17, 32.79], [3.36, 1.95, 30.99], [6.77, 0.16, 43.5], [6.77, 1.95, 41.72], [6.77, 0.16, 39.93], [6.77, 1.95, 38.14], [6.77, 0.16, 36.36], [6.77, 1.95, 34.58], [6.78, 0.16, 32.82], [6.76, 1.94, 30.94], [1.63, 5.52, 43.5], [1.63, 0.16, 41.72], [1.63, 5.52, 39.93], [1.63, 0.16, 38.14], [1.63, 5.52, 36.36], [1.64, 0.16, 34.57], [1.61, 5.51, 32.78], [1.67, 0.16, 30.98], [3.35, 3.74, 43.5], [3.35, 5.52, 41.72], [3.35, 3.74, 39.93], [3.35, 5.52, 38.14], [3.35, 3.74, 36.36], [3.34, 5.52, 34.57], [3.34, 3.73, 32.83], [3.34, 5.52, 31.08], [5.06, 5.52, 43.5], [5.06, 0.16, 41.72], [5.06, 5.52, 39.93], [5.06, 0.16, 38.14], [5.06, 5.52, 36.36], [5.05, 0.16, 34.57], [5.07, 5.52, 32.8], [5.03, 0.17, 31.08], [6.77, 3.74, 43.5], [6.77, 5.52, 41.72], [6.77, 3.74, 39.93], [6.77, 5.52, 38.14], [6.77, 3.74, 36.36], [6.77, 5.52, 34.58], [6.78, 3.73, 32.8], [6.75, 5.52, 30.96], [1.63, 1.95, 43.5], [1.63, 3.74, 41.72], [1.63, 1.95, 39.93], [1.63, 3.74, 38.14], [1.63, 1.95, 36.36], [1.63, 3.74, 34.58], [1.63, 1.95, 32.77], [1.59, 3.72, 30.95], [5.06, 1.95, 43.5], [5.06, 3.74, 41.72], [5.06, 1.95, 39.93], [5.06, 3.74, 38.14], [5.06, 1.95, 36.36], [5.06, 3.74, 34.58], [5.07, 1.96, 32.78], [5.1, 3.75, 30.99]], "largest_force_eV_per_A": 0.039}, "notes_on_the_results": {"warnings": ["The Fermi level has reached r²SCAN's own valence band, whose carriers hold it back, so the barriers are less sure. The edges are read just behind the relaxed atoms.", "The joined cell has rearranged, moving an atom of Ag in Ag₂BaSnS₄ by 2.7 Å, and another search could end elsewhere.", "The crystals have begun to react or mix, and the values include that. These atoms have lost at least half of their shortest bonds to their own crystal, and are bonded to the other: 1 Sn of Ag₂BaSnS₄ (from S to Ni) and 1 S of Ag₂BaSnS₄ (from Sn to Ni)."]}, "run_times": ["structure search with the learned potential PET-MAD and D3 (112 atoms): 281 s on 16 vCPUs (AMD EPYC).", "r²SCAN+rVV10 potentials and edges of a bulk crystal in our DFT code (8 atoms): 7 s on 16 vCPUs (AMD EPYC).", "HSE06 band edges of a bulk crystal in our DFT code (8 atoms): 9 s on 16 vCPUs (AMD EPYC).", "r²SCAN+rVV10 relaxation of a slab in our DFT code, 5 runs (48 to 112 atoms): 18 to 1,612 s each on 16 vCPUs (AMD EPYC, Intel Xeon).", "r²SCAN+rVV10 single point of a slab in our DFT code, 2 runs (112 atoms): 551 to 805 s each on 60 vCPUs (AMD EPYC, Intel Xeon).", "r²SCAN+rVV10 single point of a slab in our DFT code, 3 runs (48 to 64 atoms): 65 to 100 s each on 16 vCPUs (AMD EPYC, Intel Xeon)."]}